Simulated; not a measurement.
{"reaction": "WOF4 + SiH2Cl2 → WOClF3 + SiH2ClF", "what": "Exchange of ligands in the gas: F on W changes places with Cl on the Si of SiH2Cl2.", "about": "One reaction of two uncharged molecules in the gas. The first is a precursor for atomic layer or chemical vapour deposition, a fragment of one or the product of its earlier exchanges, and the other a co-reactant, etchant, by-product or radical that it may meet. Such reactions run where doses overlap, and are only analogues of those on a surface. The reaction was listed by rule, so the same pair may react faster in another way, and its molecules may never have been made. Each is taken as a monomer, though some, such as BH3 and many of Al's, dimerise. Formulas show which atoms are joined, and no multiple bonds.", "method": {"program": "PySCF 2.15.1, in Gaussian basis sets with density fitting. Elements beyond Kr have scalar-relativistic core potentials, and lighter ones no relativity.", "search": "The learned potential OrbMol-v2 searched each molecule's shapes, conformers and spins. It sought the path from random guesses with the bonds half made, and by drawing the free molecules together, and followed each saddle down on both sides. Isomers of one complex are taken to interconvert freely.", "structures": "The lowest few forms of each molecule and the lowest path's saddles were relaxed in ωB97X-D3(BJ), in def2-TZVP with def2-SVP on C and H. So were that path's intermediates, and the reactants' complex and the deepest one where the potential binds them by over 34 kJ/mol, in one whole spin. That functional also gave the harmonic vibrations (by finite differences), the dipoles, the Mayer bond orders and the Hirshfeld charges, whose free atoms are spherical, spin-restricted Hartree–Fock ones.", "energies": "Single points on those structures in def2-TZVPD, with no counterpoise correction. ωB97M-V is the main method, and each molecule has the spin that is lowest in it. Open shells are unrestricted, and so is a singlet saddle, pair's complex or molecule with a partly filled d shell, where ωB97X-D3(BJ) finds that lower. Those states were tested for stability only in that functional, from which the others start. The d⁰ molecules of Cr, Ru and Os were tested too, unless a doubt says otherwise, but are taken as open shells only where all four functionals prefer that by 8 kJ/mol or more, since exact exchange favours it. Other singlet molecules are restricted and untested. r²SCAN has no exact exchange, and usually puts barriers too low. Spin–orbit coupling is left out, but for the levels of free O, OH and halogen atoms, which are from separate first-order PBE0 runs in our DFT code.", "CCSD(T)": "On restricted Hartree–Fock orbitals with a frozen core, in def2-TZVPP, plus MP2's change on going to def2-QZVPP. It isn't extrapolated to a complete basis. Transition metals' outer s and p shells, and the d shells of Ga to Br and In to I, are correlated in these valence bases with no counterpoise correction, which overbinds their saddles and complexes (by up to 26 kJ/mol, or 39%, in a few tests in MP2).", "thermal_terms": "Ideal gases at 1 bar, of rigid rotors with unscaled harmonic vibrations, each in one conformer. The entropy of modes under about 100 cm⁻¹ is damped by Grimme's formula. All the methods share these terms.", "rates": "Transition-state theory from the free reactants over each saddle, with Eckart's tunnelling. That is in series with their meeting, as hard spheres 5 Å across, and with the products' parting, by detailed balance with such a meeting (or for a single product, with its falling apart at kT/h). They're forward rates, in the limit of high pressure, with any complex in a steady state. An error of 10 kJ/mol changes one eightfold at 300 °C. The shared entropies' error can be tenfold too, and isn't in the spread."}, "known_errors": ["Against measurements on small molecules, ωB97M-V missed three of our five marks. Its reaction enthalpies are off by 7 kJ/mol on average (8%) in 27 cases with no transition metal, which passed, and by 20 (24%) in 14 with one, which missed. Its 16 rates of abstraction are off threefold on average, which passed. Its 12 other rates are off twentyfold, and their changes between like cases by 106%, which missed. The worst are its only two of transition metals: Ti(NMe2)4 with NH3 is ten million times too slow, for no known reason, and Fe(CO)4 with H2, which changes spin, 20,000 times too fast. Its 20 activation energies are off by 7 kJ/mol (42%), which missed. In that order CCSD(T), which lacks that Ti case, is off by 6%, 16%, elevenfold, eightfold and 21%. Four more cases have no calculated rate. Nearly all the rates are of silanes and germanes, and none is of Mo, W, Ru, Rh or Ir, nor of an exchange between centres, a silylation, an addition to an oxo or a transfer of O.", "In 47 random cases with a rate, most of them small, a separate search from other random starts gave one over ten times higher in 1 (2%), by 300,000 times, and over ten times lower in 2.", "DFT refines only the potential's lowest saddle for a stage, unless that fails. "], "molecules": {"WOF4": {"spin": "singlet", "reacting_bonds": ["W–F 1.85 Å, order 1.02"], "charges_e": ["W +1.01"], "dipole_D": 0.39, "symmetry_number": 4}, "SiH2Cl2": {"spin": "singlet", "reacting_bonds": ["Si–Cl 2.04 Å, order 1.18"], "charges_e": ["Si +0.35"], "dipole_D": 1.23, "symmetry_number": 2}, "WOClF3": {"spin": "singlet", "reacting_bonds": ["W–Cl 2.27 Å, order 1.13"], "charges_e": ["W +0.92"], "dipole_D": 0.6, "symmetry_number": 1}, "SiH2ClF": {"spin": "singlet", "reacting_bonds": ["Si–F 1.59 Å, order 1.11"], "charges_e": ["Si +0.44"], "dipole_D": 1.38, "symmetry_number": 1}}, "reaction_enthalpy_at_298_K_kJ_mol": {"ωB97M-V": -16.8, "PW6B95-D3(BJ)": -21.6, "PBE0-D3(BJ)": -17.4, "r²SCAN-D4": -18.3, "CCSD(T)": -23.6, "range": "6.8 kJ/mol, 35% of their mean size", "signs": "agree"}, "of_which_zero_point_kJ_mol": 0.5, "reaction_entropy_at_298_K_J_mol_K": 16.2, "ωB97M-V_reaction_free_energy_at_1_bar_kJ_mol": {"100 °C": -22.8, "200 °C": -24.3, "300 °C": -25.8, "400 °C": -27.2}, "paths": [{"whole_spin": "singlet", "tries": 192, "path": "The lowest found. A lower one may exist.", "stages": [{"saddle_between": "the reactants' complex and the products' complex, by descents in DFT", "imaginary_mode_cm-1": "162i", "enthalpy_over_the_free_reactants_at_298_K_kJ_mol": {"ωB97M-V": 45.5, "PW6B95-D3(BJ)": 44.1, "PBE0-D3(BJ)": 50.9, "r²SCAN-D4": 48.7, "CCSD(T)": 47.3, "range": "6.8 kJ/mol, 14% of their mean size", "signs": "agree"}, "of_which_zero_point_kJ_mol": 3.3, "entropy_at_298_K_J_mol_K": -168.5, "parting": ["W–F 2.19 Å, order 0.30", "Si–Cl 2.41 Å, order 0.56"], "forming": ["W–Cl 2.42 Å, order 0.69", "Si–F 1.79 Å, order 0.64"], "charge_on_the_first_reactants_atoms_e": -0.05, "structure_Å": "W 0.00 0.00 0.00; F 1.48 -1.61 -0.06; F -0.90 -1.30 0.96; F 0.79 0.63 1.54; F 1.31 0.80 -1.04; O -1.26 1.06 -0.28; Cl 0.98 -3.85 -3.10; Si 1.63 -2.65 -1.51; H 2.64 -1.79 -2.14; H 1.97 -3.75 -0.60; Cl -0.40 -1.40 -1.92"}], "lowest_complexes_found": [{"what": "the products' complex", "enthalpy_over_the_free_reactants_at_298_K_kJ_mol": {"ωB97M-V": -52.5, "PW6B95-D3(BJ)": -55.3, "PBE0-D3(BJ)": -46.1, "r²SCAN-D4": -52.0, "range": "9.2 kJ/mol, 18% of their mean size", "signs": "agree"}, "entropy_at_298_K_J_mol_K": -146.3, "parting": ["W–F 2.47 Å, order 0.12", "Si–Cl 3.94 Å, order 0.00"], "forming": ["W–Cl 2.28 Å, order 1.12", "Si–F 1.64 Å, order 0.91"], "charge_on_the_first_reactants_atoms_e": -0.09}, {"what": "the reactants' complex", "enthalpy_over_the_free_reactants_at_298_K_kJ_mol": {"ωB97M-V": -29.2, "PW6B95-D3(BJ)": -28.9, "PBE0-D3(BJ)": -24.5, "r²SCAN-D4": -27.0, "range": "4.7 kJ/mol, 17% of their mean size", "signs": "agree"}, "entropy_at_298_K_J_mol_K": -146.7, "parting": ["W–F 1.87 Å, order 0.93", "Si–Cl 2.08 Å, order 1.00"], "forming": ["W–Cl 2.89 Å, order 0.22", "Si–F 2.91 Å, order 0.03"], "charge_on_the_first_reactants_atoms_e": -0.12}]}], "rates": {"°C": [100, 200, 300, 400], "log10_rate_constant_cm3_per_molecule_and_s": {"ωB97M-V": [-21.6, -20.1, -19.1, -18.4], "PW6B95-D3(BJ)": [-21.4, -20.0, -19.0, -18.3], "PBE0-D3(BJ)": [-22.4, -20.7, -19.6, -18.8], "r²SCAN-D4": [-22.1, -20.5, -19.4, -18.6], "CCSD(T)": [-21.9, -20.3, -19.3, -18.5], "range": [1.0, 0.7, 0.6, 0.5]}, "ωB97M-V_log10_chance_per_collision": [-12.0, -10.6, -9.6, -8.9], "ωB97M-V_limited_at_300_°C_by": "a saddle", "ωB97M-V_tunnelling_factor_at_the_highest_saddle": [1.0, 1.0, 1.0, 1.0]}, "doubts": ["Some of these results are doubtful; see the notes after them."], "notes_on_the_results": {"doubts": ["On the potential the singlet saddle's descent towards the reactants stops in a strained form, about 29 kJ/mol over them. The way between the two wasn't sought, so the barrier may be higher."]}, "run_times": ["search over shapes, conformers and spins, with the learned potential OrbMol-v2, 4 runs (5 to 6 atoms): 13 to 23 s each on 4 vCPUs (AMD EPYC, Intel Xeon).", "ωB97X-D3(BJ) relaxations and vibrations, and single points in four functionals, in PySCF, 2 runs (6 atoms): 185 to 248 s each on 8 vCPUs (AMD EPYC).", "ωB97X-D3(BJ) relaxations and vibrations, and single points in four functionals, in PySCF, 2 runs (5 atoms): 51 to 66 s each on 4 vCPUs (AMD EPYC).", "search for a reaction's path, with the learned potential OrbMol-v2, 2 runs (11 atoms): 275 to 402 s each on 16 vCPUs (AMD EPYC).", "ωB97X-D3(BJ) saddle search and vibrations, and single points in four functionals, in PySCF (11 atoms): 2,830 s on 16 vCPUs (AMD EPYC).", "ωB97X-D3(BJ) relaxation of a complex, its vibrations, and single points in four functionals, in PySCF, 2 runs (11 atoms): 998 to 1,006 s each on 16 vCPUs (AMD EPYC).", "CCSD(T) in a triple-zeta basis, and MP2 in that and a quadruple-zeta one, in PySCF (11 atoms): 4,403 s on 32 vCPUs (AMD EPYC).", "CCSD(T) in a triple-zeta basis, and MP2 in that and a quadruple-zeta one, in PySCF, 2 runs (6 atoms): 486 to 803 s each on 8 vCPUs (AMD EPYC, Intel Xeon).", "CCSD(T) in a triple-zeta basis, and MP2 in that and a quadruple-zeta one, in PySCF, 2 runs (5 atoms): 50 to 63 s each on 4 vCPUs (AMD EPYC)."]}